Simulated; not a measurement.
{"series": "The size of As on a site of In in crystals with a gap, at the charge +1", "what_changes": "the host", "about": "These values are gathered from the members' own records, and the series may have further members that aren't given here. A pair of members is compared in the methods that have both. The methods disagree on it if two put it in opposite orders, each by more than any stated margin, and it's otherwise too close to tell if one is within that margin. Signs are counted likewise. A percentage is null where the mean size is within the margin. Agreement between methods doesn't show that they're right.", "quantities": [{"quantity": "the relaxation volume with the Fermi level tied to the conduction band's edge, in Å³", "methods_and_checks": ["Plane-wave PAW DFT, from supercells' stresses, with each method on its own lattice. Against measurements, and as a share of their mean size, HSE06 missed the volumes of 12 dopants in Si, Ge, GaAs and diamond by 20% on average, the pressure shifts of 16 levels in Si, Ge, GaAs and InP by 19%, and the traceless dipoles of 6 defects in Si and diamond by 26%, with every clear sign right. Most of those levels' shifts are largely the band's own. No other host was checked, and so no oxide or nitride."], "members": [{"member": "In0.5Ga0.5As ordered in (001) planes", "HSE06": 15.1, "DD-r²SCAN": 14.7, "r²SCAN": 14.4}, {"member": "zinc-blende InP", "HSE06": 11.2, "DD-r²SCAN": 11.3, "r²SCAN": 11.2}], "agreement": {"margin": 0.7, "all methods": {"on_each_member's_sign": {"agree": 2, "disagree": 0}, "on_each_pair's_order": {"agree": 1, "disagree": 0}}, "DD-r²SCAN against HSE06": {"on_each_member's_sign": {"agree": 2, "disagree": 0}, "on_each_pair's_order": {"agree": 1, "disagree": 0}, "mean_difference": -0.15, "mean_absolute_difference_as_percent_of_the_mean_size": 1.9, "mean_absolute_difference_in_changes_between_members_as_percent_of_their_mean_size": 12.8}, "r²SCAN against HSE06": {"on_each_member's_sign": {"agree": 2, "disagree": 0}, "on_each_pair's_order": {"agree": 1, "disagree": 0}, "mean_difference": -0.35, "mean_absolute_difference_as_percent_of_the_mean_size": 2.7, "mean_absolute_difference_in_changes_between_members_as_percent_of_their_mean_size": 17.9}}}]}